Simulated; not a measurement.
{"material": "I4/mcm CoSn₂(101) on Pmn2₁ Cu₂HgSiSe₄(010)", "family": "metals on semiconductors and insulators", "design": {"substrate": "Cu2HgSiSe4", "film": "CoSn2", "fit": 1}, "method": "One abrupt interface between two stoichiometric slabs in vacuum, at 0 K, with the film strained to the substrate. Indices are on the axes of each space group's standard setting. Each crystal was relaxed beforehand in r²SCAN+rVV10 in VASP. The learned potential PET-MAD ranked its faces and endings, and with D3 chose the arrangement, and but for magnetic metals and some other magnets set the film's thinning and inner displacements and each slab's far face, which DFT holds as they are. r²SCAN+rVV10 in our DFT code (PAW, 480 eV, dipole correction) relaxed up to 6 Å on each side of the interface, and the same atoms of each slab alone, for up to three pairs of endings. The values are those of the pair with the highest work of separation less the cost of its two cuts, which is the potential's less what the bare slabs gain in DFT. Band edges are those of the unstrained bulk crystals in HSE06, plus any spin–orbit shift from r²SCAN in VASP, lined up by the atoms' potentials in each slab's middle, and followed to the interface along any field there.", "check_against_measurements": {"summary": "The barriers were compared with published measurements on 249 pairs, whatever face was measured and with a pair's two barriers related by its measured gap, and were 0.45 eV off for electrons and 0.53 for holes (root mean square), with the largest misses on wide gaps. Their differences between two substrates under one metal beat predicting none, though for electrons only narrowly without the gaps of over 5 eV, but those between two metals on one substrate didn't: they were 0.44 eV off against 0.38, though 70% of those measured at 0.2 eV or more had the right sign. The works were compared with those of 62 pairs, mostly from liquid drops on ceramics or glass and then raised by 28% (the median by which the solid metals' calculated surface energies exceed their liquids' measured surface tensions), and were 0.76 J/m² too high on average, most of all on nitrides, SiC and diamond, and their differences were worse than predicting none (1.04 against 0.54 J/m²). The dipole is unchecked. Where two metals' barriers were calculated to differ by 0.65 eV or more, the measured difference was typically a third of that, so a ranking of metals is the calculation's, and may not hold in real contacts. The 25 electron barriers that were calculated at 0.6 eV or less, with 1.5 eV or more for holes, were 0.5 eV too low on average. About a fifth of the library was added after this comparison: most of its magnets, ordered alloys and semimetals, every crystal of over 24 atoms, and those with Pr, Nd or a noble gas. Eleven electron barriers with those metals, seven of them Cr's, were then 0.77 eV off, or 0.43 without Cr on BN, which was 2.2 eV too low. Three more were stopped unfinished.", "properties": {"electron barrier": {"bar": "missed, with an error in a change of substrate of 0.63 eV, against a bar of 0.40 and 1.31 for predicting no change", "least_change_taken_as_resolved": "0.65 eV"}, "hole barrier": {"bar": "missed, with an error in a change of substrate of 0.80 eV, against a bar of 0.40 and 1.71 for predicting no change", "least_change_taken_as_resolved": "0.8 eV"}}, "failed": {"a barrier's change between two metals on one substrate": "an error of 0.44 eV, against a bar of 0.40 and 0.38 for predicting no change", "work of separation": "an error in a change of 1.04 J/m², against a bar of 0.45 and 0.54 for predicting no change"}}, "known_limit": "Against measurements of liquid metals on crystals with a gap, this method's works of separation did worse than predicting no change. They are those of ideal, clean faces, and can be many times the measured ones, above all on diamond, SiC and nitrides.", "warnings": ["Spin–orbit coupling may close or invert Cu₂HgSiSe₄'s gap, which these edges don't allow for, so they may be out by a few tenths of an eV.", "Nothing tests how far the two crystals would react in time, or whether this interface could be grown. Other faces, endings or oxygen contents can give very different values."], "caution": "Some of these results are doubtful; see the notes after them.", "substrate": {"formula": "Cu2HgSiSe4", "space_group": "Pmn2_1", "lattice_lengths_A": [8.003, 6.772, 6.574], "face": "(010)", "cells_in_the_ending": 1, "outer_planes_before_relaxing": "Cu₂Se₂, SiSe at 1.0 Å, HgSe at 1.3 Å", "on_the_relaxed_bare_face": "each element's outermost atom lies at a depth of 0.0 Å for Se, 0.9 Å for Cu, 1.2 Å for Si and 1.3 Å for Hg", "hse06_gap_eV": 1.04, "r2scan_rvv10_gap_without_spin_orbit_coupling_eV": 0.31, "spin_orbit_coupling_included": true, "bare_ionisation_energy_eV": 5.53, "bare_electron_affinity_eV": 4.49}, "film": {"formula": "CoSn2", "space_group": "I4/mcm", "lattice_lengths_A": [6.29, 6.29, 5.416], "face": "(101)", "cells_in_the_ending": 1, "outer_planes_before_relaxing": "Sn, Co at 0.3 Å, Sn at 0.7 Å, Sn at 2.1 Å", "on_the_relaxed_bare_face": "each element's outermost atom lies at a depth of 0.0 Å for Sn and 0.5 Å for Co", "note": "The lattice lengths are the unstrained crystal's, and the bare levels the strained film's.", "bare_work_function_eV": 4.38}, "fit": "2 cells of CoSn₂(101) on 1 of Cu₂HgSiSe₄(010), with [010] along [001], in 52.6 Å² and 100 atoms; the film is strained by +4.5% and −3.6% in the plane and +0.7% along its normal", "values": {"electron_barrier_eV": -0.04, "hole_barrier_eV": 1.08, "work_of_separation_J_per_m2": 0.68, "shortest_distance_across_A": 2.37, "interface_dipole_eV": -0.07}, "standard_errors": {"electron_barrier_eV": 0.2, "hole_barrier_eV": 0.2, "interface_dipole_eV": 0.2}, "definitions": {"electron_barrier_eV": "The substrate's conduction edge less the Fermi level.", "hole_barrier_eV": "The Fermi level less the substrate's valence edge.", "work_of_separation_J_per_m2": "The energy to part the interface into two relaxed slabs, with the film still strained.", "shortest_distance_across_A": "The shortest distance between an atom of the substrate and one of the film.", "interface_dipole_eV": "How far joining raises the film's levels against the substrate's, from where a common vacuum level puts them.", "standard_errors": "Rough allowances for tied endings, a field in a slab, charge in r²SCAN's bands or a semimetal's gap on the k-mesh. They aren't statistical, and leave out the method's own error."}, "search": ["the learned potential PET-MAD, with D3's dispersion, relaxed 32 placings, and has a work of separation of 0.78 J/m² for this one", "Cu₂HgSiSe₄ ends, before relaxing and in one cell of its face, in Cu₂Se₂, SiSe at 1.0 Å, HgSe at 1.3 Å", "CoSn₂ ends, before relaxing and in one cell of its face, in Sn, Co at 0.3 Å, Sn at 0.7 Å, Sn at 2.1 Å"], "other_endings": [], "bonding": "shortest distance across 2.37 Å (Co–Se, the film's atom first); contacts within 1.17 times their covalent radii and 0.7 Å of both atoms' shortest: Co–Se 1.9 per nm² at 2.37 Å, Co–Cu 1.9 per nm² at 2.44 Å, Sn–Cu 3.8 per nm² at 2.65–2.77 Å, Sn–Se 1.9 per nm² at 2.91 Å", "structure": {"cell_A": [[6.574, 0.0, 0.0], [0.0, 8.003, 0.0], [0.0, 0.0, 51.2]], "symbols": "Se Se Cu Cu Se Si Hg Se Se Hg Si Se Cu Cu Se Se Se Se Cu Cu Se Si Hg Se Se Hg Si Se Cu Cu Se Se Se Se Cu Cu Se Si Hg Se Se Hg Si Se Cu Cu Se Se Se Se Cu Cu Se Si Hg Se Se Hg Si Se Cu Cu Se Se Sn Co Sn Sn Co Sn Sn Co Sn Sn Co Sn Sn Co Sn Sn Co Sn Sn Co Sn Sn Co Sn Sn Co Sn Sn Co Sn Sn Co Sn Sn Co Sn", "substrate_atoms": 64, "positions_from_the_learned_potential_A": [[0.91, 2.2, 6.62], [0.91, 5.8, 6.62], [3.06, 2.07, 7.5], [3.06, 5.92, 7.49], [4.38, 4.0, 7.35], [0.09, 4.0, 7.76], [0.13, 0.01, 7.92], [3.99, 8.0, 8.06], [0.62, 4.0, 10.01], [3.29, 4.0, 9.89], [3.33, 8.0, 10.24], [1.05, 8.0, 10.44], [0.01, 2.01, 11.19], [0.01, 5.99, 11.19], [4.2, 1.81, 11.32], [4.2, 6.19, 11.32], [0.91, 2.19, 13.43], [0.91, 5.82, 13.43], [3.29, 1.99, 13.56], [3.29, 6.01, 13.56], [4.33, 4.0, 14.33], [0.05, 4.0, 14.55], [6.56, 0.0, 14.73], [3.91, 0.0, 14.75], [0.62, 4.0, 16.78], [3.28, 4.0, 16.79], [3.34, 0.0, 16.97], [1.05, 0.0, 17.19], [0.01, 2.01, 17.96], [0.01, 5.99, 17.96], [4.2, 1.81, 18.09], [4.2, 6.19, 18.09], [0.91, 2.19, 20.2], [0.91, 5.82, 20.2], [3.29, 1.99, 20.34], [3.29, 6.01, 20.34], [4.33, 4.0, 21.11], [0.05, 4.0, 21.32], [6.56, 0.0, 21.51], [3.91, 0.0, 21.52], [0.62, 4.0, 23.55], [3.28, 4.0, 23.56], [3.34, 0.0, 23.75], [1.05, 0.0, 23.96], [0.01, 2.01, 24.73], [0.01, 5.99, 24.73], [4.2, 1.81, 24.86], [4.2, 6.19, 24.86], [0.91, 2.19, 26.98], [0.91, 5.82, 26.98], [3.29, 1.99, 27.09], [3.28, 5.98, 27.08], [4.34, 3.99, 27.89], [0.05, 4.0, 28.09], [6.57, 0.0, 28.26], [3.91, 7.98, 28.25], [0.61, 3.93, 30.33], [3.23, 4.22, 30.31], [3.37, 0.12, 30.45], [1.08, 0.09, 30.74], [0.12, 1.95, 32.07], [0.07, 6.03, 31.36], [4.3, 1.95, 31.47], [4.25, 6.34, 31.65], [2.22, 0.87, 44.58], [4.07, 7.05, 44.03], [5.4, 1.36, 44.15], [3.12, 2.98, 42.62], [4.18, 5.32, 42.13], [3.03, 7.72, 41.82], [5.23, 1.24, 40.52], [4.13, 3.63, 40.13], [1.96, 2.05, 39.83], [3.04, 7.54, 38.42], [4.15, 1.95, 38.11], [3.06, 4.38, 37.74], [1.97, 1.88, 36.53], [4.15, 0.26, 36.08], [5.22, 2.64, 35.68], [2.98, 4.19, 34.27], [4.11, 6.63, 34.0], [2.85, 0.9, 33.75], [5.5, 4.87, 44.58], [0.78, 3.05, 44.03], [2.11, 5.36, 44.15], [6.41, 6.98, 42.62], [0.89, 1.32, 42.13], [6.32, 3.72, 41.82], [1.95, 5.24, 40.52], [0.84, 7.63, 40.13], [5.24, 6.05, 39.83], [6.32, 3.56, 38.45], [0.87, 5.97, 38.12], [6.32, 0.34, 37.76], [5.23, 5.87, 36.31], [0.84, 4.31, 36.16], [1.87, 6.64, 35.62], [6.21, 0.22, 34.17], [0.95, 2.51, 34.31], [6.48, 4.73, 33.65]], "relaxed_positions_A": [[0.91, 2.2, 6.62], [0.91, 5.8, 6.62], [3.06, 2.07, 7.5], [3.06, 5.92, 7.49], [4.38, 4.0, 7.35], [0.09, 4.0, 7.76], [0.13, 0.01, 7.92], [3.99, 8.0, 8.06], [0.62, 4.0, 10.01], [3.29, 4.0, 9.89], [3.33, 8.0, 10.24], [1.05, 8.0, 10.44], [0.01, 2.01, 11.19], [0.01, 5.99, 11.19], [4.2, 1.81, 11.32], [4.2, 6.19, 11.32], [0.91, 2.19, 13.43], [0.91, 5.82, 13.43], [3.29, 1.99, 13.56], [3.29, 6.01, 13.56], [4.33, 4.0, 14.33], [0.05, 4.0, 14.55], [6.56, 0.0, 14.73], [3.91, 0.0, 14.75], [0.62, 4.0, 16.78], [3.28, 4.0, 16.79], [3.34, 0.0, 16.97], [1.05, 0.0, 17.19], [0.01, 2.01, 17.96], [0.01, 5.99, 17.96], [4.2, 1.81, 18.09], [4.2, 6.19, 18.09], [0.91, 2.19, 20.2], [0.91, 5.82, 20.2], [3.29, 1.99, 20.34], [3.29, 6.01, 20.34], [4.33, 4.0, 21.11], [0.05, 4.0, 21.32], [6.56, 0.0, 21.51], [3.91, 0.0, 21.52], [0.62, 4.0, 23.55], [3.28, 4.0, 23.56], [3.34, 0.0, 23.75], [1.05, 0.0, 23.96], [0.01, 2.01, 24.73], [0.01, 5.99, 24.73], [4.2, 1.81, 24.86], [4.2, 6.19, 24.86], [0.91, 2.19, 26.98], [0.91, 5.82, 26.98], [3.3, 2.01, 27.1], [3.29, 5.97, 27.09], [4.32, 3.99, 27.92], [0.05, 4.0, 28.11], [6.59, -0.0, 28.29], [3.92, 7.99, 28.22], [0.61, 3.93, 30.34], [3.23, 4.21, 30.38], [3.36, 0.09, 30.42], [1.07, 0.09, 30.75], [0.11, 1.94, 32.09], [0.06, 6.04, 31.37], [4.3, 1.91, 31.45], [4.25, 6.34, 31.64], [2.23, 0.89, 44.64], [4.08, 7.07, 44.1], [5.41, 1.38, 44.22], [3.13, 3.0, 42.68], [4.19, 5.34, 42.2], [3.04, 7.74, 41.89], [5.25, 1.26, 40.59], [4.14, 3.65, 40.2], [1.97, 2.07, 39.9], [3.06, 7.57, 38.46], [4.16, 1.97, 38.16], [3.08, 4.41, 37.78], [1.98, 1.91, 36.56], [4.17, 0.28, 36.1], [5.23, 2.66, 35.71], [2.97, 4.22, 34.29], [4.12, 6.67, 33.99], [2.88, 0.92, 33.79], [5.52, 4.9, 44.64], [0.79, 3.07, 44.1], [2.12, 5.38, 44.22], [6.42, 7.01, 42.68], [0.9, 1.34, 42.2], [6.33, 3.74, 41.89], [1.96, 5.26, 40.59], [0.85, 7.65, 40.2], [5.26, 6.07, 39.9], [6.32, 3.59, 38.48], [0.9, 5.99, 38.18], [6.33, 0.35, 37.81], [5.26, 5.9, 36.32], [0.84, 4.33, 36.19], [1.9, 6.67, 35.65], [6.22, 0.23, 34.22], [0.94, 2.52, 34.31], [6.46, 4.76, 33.68]], "largest_force_eV_per_A": 0.01}, "notes_on_the_results": {"warnings": ["The Fermi level has reached r²SCAN's own conduction band, whose carriers hold it back, so the barriers are less sure. The edges are read just behind the relaxed atoms.", "A negative barrier's size isn't reliable, since the edges were corrected after the charge had settled, and the k-mesh misses the band's extremum. It means that there is little or no barrier, and that the other is about the gap."]}, "run_times": ["structure search with the learned potential PET-MAD and D3 (100 atoms): 149 s on 16 vCPUs (AMD EPYC).", "r²SCAN+rVV10 potentials and edges of a bulk crystal in our DFT code (16 atoms): 11 s on 16 vCPUs (AMD EPYC).", "HSE06 band edges of a bulk crystal in our DFT code (16 atoms): 12 s on 16 vCPUs (AMD EPYC).", "r²SCAN+rVV10 relaxation of a slab in our DFT code, 3 runs (36 to 100 atoms): 67 to 303 s each on 16 vCPUs (AMD EPYC, Intel Xeon).", "r²SCAN+rVV10 single point of a slab in our DFT code, 3 runs (36 to 100 atoms): 65 to 506 s each on 16 vCPUs (Intel Xeon)."]}